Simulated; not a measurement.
{"series": "Clusters of 3 Al atoms", "what_changes": "the substrate", "about": "These values are gathered from the members' own records, and the series may have further members that aren't given here. A pair of members is compared in the methods that have both. The methods disagree on it if two put it in opposite orders, each by more than any stated margin, and it's otherwise too close to tell if one is within that margin. Signs are counted likewise. A percentage is null where the mean size is within the margin. Agreement between methods doesn't show that they're right.", "quantities": [{"quantity": "heaped less flat, for the whole cluster (positive if flat is lower), in eV", "methods_and_checks": ["Slab DFT in our DFT code, on the lowest flat and heaped clusters that a search with learned potentials and DFT found. Each semilocal method relaxed those, and any hybrid's or VASP's values are single points. A positive binding is a gain. One that breaks or much stretches a bond of the slab counts as reacted, and is used only where no other was found, or where most clusters react. A cluster is heaped if an atom sits on top of others, or stands over 1.2 Å above one and clearly further from the slab, so an upright one counts. Any other is called flat, and can be tilted, puckered or even three-dimensional. Either may be a saddle. This method missed our own marks against measurements. In r²SCAN+rVV10, dimers' binding on metals had a median error of 47% (0.09 eV; always guessing the measured median gives 34%), too strong in 6 of 14, with the right sign in 10 of 11 changes over 0.1 eV. Lone atoms' binding, nearly all on metals, had a median error of 26% (0.53 eV; always guessing the measured median gives 15%), too strong in 21 of 26, with the right sign in 48 of 62 changes over 0.1 eV. Whether the flat cluster of six is the lower gave the observed wetting in 50 of 59 pairs, and wrongly said 'wets' in 9 and 'does not wet' in 0, while guessing that metals alone are wetted gets 50. No nitride, silica or passivated face was among these. The search can miss a form's lowest cluster, and the slab, its mesh or a sheet's cell can be too small. A search of twice the effort from another seed, on 25 random pairs whose surface mostly stays intact, ended over 0.1 eV lower for 8 of 129 structures and as much higher for 1 (by at most 1.2 eV, or 11% of that one's binding against free atoms). It found 6 forms that the first hadn't, and missed 3. With a denser mesh (and a metal one layer thicker) or a wider sheet, the binding per atom of 12 clusters of four against free atoms moved by at most 0.09 eV (2%). Heaped less flat moved by at most 0.11 eV (10% of its mean size), but for one case whose new search missed the lowest heap, by 2.0 eV."], "members": [{"member": "4H-SiC(0001), with one H on each top Si atom", "note": "Its flat form's atoms differ in height by 1.0 Å, so that form isn't a level layer. In PBEsol its lone adatom is another, from a wider search. Its own record lists doubts.", "r²SCAN+rVV10": -0.02, "rev-vdW-DF2": -0.03}, {"member": "Al(111)", "r²SCAN+rVV10": 1.22, "RPBE": 0.99, "PBEsol": 1.19}, {"member": "Cu(100)", "r²SCAN+rVV10": 1.58, "RPBE": 1.16, "PBEsol": 1.54}, {"member": "Mo(110)", "r²SCAN+rVV10": 2.07, "RPBE": 1.68}, {"member": "Ru(0001), with a full layer of H in fcc hollows", "note": "Its own record lists doubts.", "r²SCAN+rVV10": 1.24, "RPBE": 0.85, "PBEsol": 1.32}, {"member": "Si(111), with one CH₃ on each top Si atom", "note": "A cluster on top may be only metastable, and bindings can't be compared between metals here. Its own record lists doubts.", "r²SCAN+rVV10": -0.02, "PBEsol": -0.06, "rev-vdW-DF2": -0.01}, {"member": "Si(111), with one H on each top Si atom", "note": "Its flat form's atoms differ in height by 0.9 Å, so that form isn't a level layer. A reacted structure lies 2.3 eV lower in r²SCAN+rVV10. Its own record lists doubts.", "r²SCAN+rVV10": -0.13, "PBEsol": 0.31, "rev-vdW-DF2": 0.08}, {"member": "TiN(111), with a full layer of NH in the places of the next N", "note": "A reacted structure lies 1.9 eV lower in r²SCAN+rVV10. Its own record lists doubts.", "r²SCAN+rVV10": 0.17, "RPBE": -0.08, "PBEsol": 0.39}, {"member": "TiN(111), with a full layer of O in the places of the next N", "r²SCAN+rVV10": 0.37, "RPBE": 0.21, "PBEsol": 0.6}, {"member": "W(110)", "r²SCAN+rVV10": 2.1, "RPBE": 1.68}, {"member": "bare GaAs(110)", "note": "Its flat form's atoms differ in height by 1.2 Å, so that form isn't a level layer. Its heaped form reaches 1.4 Å deeper than the flat one, into the surface or a hollow of it, and so isn't a mound on top. Its own record lists doubts.", "r²SCAN+rVV10": 0.77, "PBEsol": 0.55, "rev-vdW-DF2": 0.74}, {"member": "bare GaN(10-10)", "note": "Its own record lists doubts.", "r²SCAN+rVV10": 1.17, "PBEsol": 1.05, "rev-vdW-DF2": 1.11}, {"member": "bare Ge(100), with buckled dimers (p(2×2))", "note": "Its own record lists doubts.", "r²SCAN+rVV10": 1.85, "PBEsol": 1.64, "rev-vdW-DF2": 1.41}, {"member": "bare InP(110)", "note": "Its flat form's atoms differ in height by 1.1 Å, so that form isn't a level layer. Its own record lists doubts.", "r²SCAN+rVV10": 0.85, "PBEsol": 0.89, "rev-vdW-DF2": 1.1}, {"member": "bare MgO(100)", "r²SCAN+rVV10": 0.02, "PBEsol": 0.01, "rev-vdW-DF2": 0.05}, {"member": "bare RuAl(110)", "note": "Its own record lists doubts.", "PBEsol": 1.86, "r²SCAN+rVV10": 1.9, "RPBE": 1.46}, {"member": "bare RuO₂(110)", "note": "A reacted structure lies 2.8 eV lower in PBEsol. Its own record lists doubts.", "PBEsol": 1.65, "r²SCAN+rVV10": 1.57, "RPBE": 1.05}, {"member": "bare Si(100), with buckled dimers (p(2×2))", "note": "In rev-vdW-DF2 its lone adatom is another, from a wider search. In PBEsol and rev-vdW-DF2 a structure is from another search. Its own record lists doubts.", "r²SCAN+rVV10": 1.86, "PBEsol": 2.12, "rev-vdW-DF2": 1.92}, {"member": "bare TaC(100)", "r²SCAN+rVV10": 1.19, "RPBE": 0.83, "PBEsol": 1.13}, {"member": "bare TiC(100)", "r²SCAN+rVV10": 0.92, "RPBE": 0.53, "PBEsol": 0.88}, {"member": "bare TiN(100)", "r²SCAN+rVV10": 1.17, "RPBE": 0.72, "PBEsol": 1.05}, {"member": "bare monoclinic HfO₂(-111)", "note": "Its own record lists doubts.", "r²SCAN+rVV10": 0.39, "PBEsol": 0.28, "rev-vdW-DF2": 0.32}, {"member": "bare α-Al₂O₃(0001)", "note": "Its flat form's atoms differ in height by 1.9 Å, so that form isn't a level layer.", "r²SCAN+rVV10": -0.59, "PBEsol": -0.55, "rev-vdW-DF2": -0.51}, {"member": "bare β-Si₃N₄(0001)", "note": "Its own record lists doubts.", "r²SCAN+rVV10": 2.75, "PBEsol": 2.7, "rev-vdW-DF2": 2.55}, {"member": "bare θ-TaN(0001), ending in Ta", "note": "Its own record lists doubts.", "PBEsol": 2.56, "r²SCAN+rVV10": 2.59, "RPBE": 2.12}, {"member": "graphene", "r²SCAN+rVV10": -0.31, "PBEsol": 0.02, "rev-vdW-DF2": -0.05}, {"member": "hydroxylated monoclinic HfO₂(-111), with 2.3 terminal OH and 2.3 bridging OH per nm²", "note": "A reacted structure lies 1.7 eV lower in r²SCAN+rVV10. Its own record lists doubts.", "r²SCAN+rVV10": 0.18, "PBEsol": 0.08, "rev-vdW-DF2": 0.13}, {"member": "hydroxylated α-Al₂O₃(0001), with 15.3 bridging OH per nm²", "note": "A reacted structure lies 2.0 eV lower in r²SCAN+rVV10. In PBEsol its lone adatom is another, from a wider search. Its own record lists doubts.", "r²SCAN+rVV10": -1.13, "PBEsol": -0.99, "rev-vdW-DF2": -0.83}, {"member": "monolayer 1T-HfS₂", "note": "Its flat form's atoms differ in height by 1.1 Å, so that form isn't a level layer. Its own record lists doubts.", "r²SCAN+rVV10": 0.33, "PBEsol": 0.39}, {"member": "monolayer 1T-PtSe₂", "note": "Its flat form's atoms differ in height by 1.2 Å, so that form isn't a level layer. A reacted structure lies 3.4 eV lower in r²SCAN+rVV10. Its own record lists doubts.", "r²SCAN+rVV10": -0.05, "PBEsol": 0.02, "rev-vdW-DF2": 0.03}, {"member": "monolayer 1T-SnS₂", "note": "Its flat form's atoms differ in height by 1.3 Å, so that form isn't a level layer. A reacted structure lies 5.2 eV lower in r²SCAN+rVV10. Its own record lists doubts.", "r²SCAN+rVV10": -0.48, "PBEsol": -0.28}, {"member": "monolayer MoSe₂", "note": "Its own record lists doubts.", "r²SCAN+rVV10": 0.28, "PBEsol": 0.15, "rev-vdW-DF2": 0.26}, {"member": "monolayer MoS₂", "note": "Its own record lists doubts.", "r²SCAN+rVV10": 0.28}, {"member": "monolayer MoTe₂", "note": "Its own record lists doubts.", "r²SCAN+rVV10": 0.39, "PBEsol": 0.28, "rev-vdW-DF2": 0.34}, {"member": "monolayer WSe₂", "note": "Its own record lists doubts.", "r²SCAN+rVV10": 0.16, "PBEsol": 0.15, "rev-vdW-DF2": 0.22}, {"member": "monolayer WS₂", "note": "Its own record lists doubts.", "r²SCAN+rVV10": 0.21, "PBEsol": 0.2, "rev-vdW-DF2": 0.28}, {"member": "monolayer h-BN", "r²SCAN+rVV10": -0.05, "PBEsol": -0.13, "rev-vdW-DF2": -0.05}, {"member": "α-cristobalite SiO₂(101) with 2.4 OSiMe₃ and 2.4 OH per nm²", "note": "Its flat form's atoms differ in height by 1.6 Å, so that form isn't a level layer. Its heaped form reaches 2.5 Å deeper than the flat one, into the surface or a hollow of it, and so isn't a mound on top. A reacted structure lies 2.3 eV lower in r²SCAN+rVV10. Its own record lists doubts.", "r²SCAN+rVV10": -0.36, "PBEsol": -0.18, "rev-vdW-DF2": -0.28}, {"member": "α-cristobalite SiO₂(101) with 4.9 F per nm²", "note": "A reacted structure lies 1.7 eV lower in r²SCAN+rVV10. Its own record lists doubts.", "r²SCAN+rVV10": 0.12, "PBEsol": 0.07, "rev-vdW-DF2": 0.12}, {"member": "α-cristobalite SiO₂(101) with 4.9 single silanols per nm²", "note": "A reacted structure lies 2.1 eV lower in r²SCAN+rVV10. Its own record lists doubts.", "r²SCAN+rVV10": -0.2, "PBEsol": -0.25, "rev-vdW-DF2": -0.22}, {"member": "β-Si₃N₄(10-10) with 4.5 NH₂ and 4.5 NH per nm²", "note": "Its flat form's atoms differ in height by 0.9 Å, so that form isn't a level layer. Its heaped form reaches 1.4 Å deeper than the flat one, into the surface or a hollow of it, and so isn't a mound on top. Its own record lists doubts.", "r²SCAN+rVV10": 0.17, "PBEsol": 0.09, "rev-vdW-DF2": 0.14}, {"member": "θ-TaN(0001), with a full layer of NH in the places of the next N", "note": "A reacted structure lies 1.9 eV lower in PBEsol. Its own record lists doubts.", "PBEsol": -0.1, "r²SCAN+rVV10": 0.04, "RPBE": -0.49}], "agreement": {"margin": 0.05, "all methods": {"on_each_member's_sign": {"agree": 32, "disagree": 2, "too_close_to_tell": 7}, "on_each_pair's_order": {"agree": 667, "disagree": 25, "too_close_to_tell": 60}}, "PBEsol against r²SCAN+rVV10": {"on_each_member's_sign": {"agree": 31, "disagree": 1, "too_close_to_tell": 6}, "on_each_pair's_order": {"agree": 627, "disagree": 22, "too_close_to_tell": 54}, "mean_difference": 0.0129, "mean_absolute_difference_as_percent_of_the_mean_size": 14.8, "mean_absolute_difference_in_changes_between_members_as_percent_of_their_mean_size": 16.2}, "rev-vdW-DF2 against r²SCAN+rVV10": {"on_each_member's_sign": {"agree": 18, "disagree": 1, "too_close_to_tell": 6}, "on_each_pair's_order": {"agree": 264, "disagree": 4, "too_close_to_tell": 32}, "mean_difference": 0.0204, "mean_absolute_difference_as_percent_of_the_mean_size": 17.6, "mean_absolute_difference_in_changes_between_members_as_percent_of_their_mean_size": 17.8}, "RPBE against r²SCAN+rVV10": {"on_each_member's_sign": {"agree": 12, "disagree": 1, "too_close_to_tell": 1}, "on_each_pair's_order": {"agree": 84, "disagree": 0, "too_close_to_tell": 7}, "mean_difference": -0.387, "mean_absolute_difference_as_percent_of_the_mean_size": 29.9, "mean_absolute_difference_in_changes_between_members_as_percent_of_their_mean_size": 13.8}}}, {"quantity": "binding per atom, against lone adatoms, in eV", "methods_and_checks": ["Slab DFT in our DFT code, on the lowest flat and heaped clusters that a search with learned potentials and DFT found. Each semilocal method relaxed those, and any hybrid's or VASP's values are single points. A positive binding is a gain. One that breaks or much stretches a bond of the slab counts as reacted, and is used only where no other was found, or where most clusters react. A cluster is heaped if an atom sits on top of others, or stands over 1.2 Å above one and clearly further from the slab, so an upright one counts. Any other is called flat, and can be tilted, puckered or even three-dimensional. Either may be a saddle. This method missed our own marks against measurements. In r²SCAN+rVV10, dimers' binding on metals had a median error of 47% (0.09 eV; always guessing the measured median gives 34%), too strong in 6 of 14, with the right sign in 10 of 11 changes over 0.1 eV. Lone atoms' binding, nearly all on metals, had a median error of 26% (0.53 eV; always guessing the measured median gives 15%), too strong in 21 of 26, with the right sign in 48 of 62 changes over 0.1 eV. Whether the flat cluster of six is the lower gave the observed wetting in 50 of 59 pairs, and wrongly said 'wets' in 9 and 'does not wet' in 0, while guessing that metals alone are wetted gets 50. No nitride, silica or passivated face was among these. The search can miss a form's lowest cluster, and the slab, its mesh or a sheet's cell can be too small. A search of twice the effort from another seed, on 25 random pairs whose surface mostly stays intact, ended over 0.1 eV lower for 8 of 129 structures and as much higher for 1 (by at most 1.2 eV, or 11% of that one's binding against free atoms). It found 6 forms that the first hadn't, and missed 3. With a denser mesh (and a metal one layer thicker) or a wider sheet, the binding per atom of 12 clusters of four against free atoms moved by at most 0.09 eV (2%). Heaped less flat moved by at most 0.11 eV (10% of its mean size), but for one case whose new search missed the lowest heap, by 2.0 eV."], "members": [{"member": "4H-SiC(0001), with one H on each top Si atom", "note": "Its flat form's atoms differ in height by 1.0 Å, so that form isn't a level layer. In PBEsol its lone adatom is another, from a wider search. Its own record lists doubts.", "r²SCAN+rVV10": 1.19, "PBEsol": 0.95, "rev-vdW-DF2": 0.97}, {"member": "Ag(111)", "r²SCAN+rVV10": 0.5, "RPBE": 0.48, "PBEsol": 0.4}, {"member": "Al(111)", "r²SCAN+rVV10": 0.36, "RPBE": 0.31, "PBEsol": 0.35}, {"member": "Co(0001)", "RPBE": 0.32, "r²SCAN+rVV10": 0.18}, {"member": "Cu(100)", "r²SCAN+rVV10": 0.14, "RPBE": 0.14, "PBEsol": 0.12}, {"member": "Cu(111)", "r²SCAN+rVV10": 0.27, "RPBE": 0.27, "PBEsol": 0.27}, {"member": "Ir(111)", "r²SCAN+rVV10": 0.17, "RPBE": 0.17, "PBEsol": 0.17}, {"member": "Mo(110)", "r²SCAN+rVV10": 0.24, "RPBE": 0.22, "PBEsol": 0.24}, {"member": "Mo(110), with half a layer of O in threefold hollows (2×1)", "note": "The surface reacts, and a lower structure may well have been missed.", "r²SCAN+rVV10": 0.58, "RPBE": 0.66, "PBEsol": 0.61}, {"member": "Pt(111)", "note": "Its own record lists doubts.", "r²SCAN+rVV10": -0.09, "RPBE": -0.07, "PBEsol": -0.07}, {"member": "Rh(111)", "note": "Its own record lists doubts.", "PBEsol": 0.16, "r²SCAN+rVV10": 0.15, "RPBE": 0.16}, {"member": "Ru(0001)", "note": "Its own record lists doubts.", "r²SCAN+rVV10": 0.16, "RPBE": 0.16, "PBEsol": 0.17}, {"member": "Ru(0001), with a full layer of H in fcc hollows", "note": "Its own record lists doubts.", "r²SCAN+rVV10": 0.49, "RPBE": 0.45, "PBEsol": 0.5}, {"member": "Ru(0001), with a quarter layer of O in hcp hollows (2×2)", "note": "A reacted structure lies 2.4 eV lower in r²SCAN+rVV10. Its own record lists doubts.", "r²SCAN+rVV10": 0.1, "RPBE": 0.1, "PBEsol": 0.13}, {"member": "Si(100)-(2×1), with one H on each dimer atom", "note": "In rev-vdW-DF2 its lone adatom is another, from a wider search. In PBEsol a structure is from another search. The surface reacts, and a lower structure may well have been missed.", "r²SCAN+rVV10": 1.1, "PBEsol": 0.81, "rev-vdW-DF2": 1.01}, {"member": "Si(111), with one CH₃ on each top Si atom", "note": "A cluster on top may be only metastable, and bindings can't be compared between metals here. Its own record lists doubts.", "r²SCAN+rVV10": 1.26, "PBEsol": 1.28, "rev-vdW-DF2": 1.13}, {"member": "Si(111), with one H on each top Si atom", "note": "Its flat form's atoms differ in height by 0.9 Å, so that form isn't a level layer. A reacted structure lies 2.3 eV lower in r²SCAN+rVV10. Its own record lists doubts.", "r²SCAN+rVV10": 0.75, "PBEsol": 0.52, "rev-vdW-DF2": 0.6}, {"member": "Ta(110)", "r²SCAN+rVV10": 0.24, "RPBE": 0.23, "PBEsol": 0.28}, {"member": "Ti(0001)", "note": "Its own record lists doubts.", "PBEsol": 0.21, "r²SCAN+rVV10": 0.27, "RPBE": 0.18}, {"member": "TiN(111), with a full layer of F in the places of the next N", "note": "A reacted structure lies 3.4 eV lower in r²SCAN+rVV10. Its own record lists doubts.", "r²SCAN+rVV10": 0.49, "RPBE": 0.3, "PBEsol": 0.36}, {"member": "TiN(111), with a full layer of NH in the places of the next N", "note": "A reacted structure lies 1.9 eV lower in r²SCAN+rVV10. Its own record lists doubts.", "r²SCAN+rVV10": -0.27, "RPBE": -0.2, "PBEsol": -0.23}, {"member": "TiN(111), with a full layer of O in the places of the next N", "r²SCAN+rVV10": -0.26, "RPBE": -0.15, "PBEsol": -0.14}, {"member": "W(110)", "r²SCAN+rVV10": 0.25, "RPBE": 0.24, "PBEsol": 0.27}, {"member": "W(110), with half a layer of O in threefold hollows (2×1)", "note": "The surface reacts, and a lower structure may well have been missed.", "r²SCAN+rVV10": 0.75, "RPBE": 0.85, "PBEsol": 0.64}, {"member": "a free monolayer of MoS₂, with one top S in 16 missing", "note": "The lone adatom sits in the cell's one vacancy, so a binding against lone adatoms or smaller clusters sets one cluster on one vacancy against parts that each have their own. It's far weaker than the binding of an atom that arrives over the perfect sheet, and a negative value doesn't mean that the atoms repel. Its flat form's atoms differ in height by 1.4 Å, so that form isn't a level layer. Its own record lists doubts.", "r²SCAN+rVV10": 0.0, "PBEsol": 0.17, "rev-vdW-DF2": 0.2}, {"member": "bare C54-TiSi₂(001)", "note": "Its own record lists doubts.", "r²SCAN+rVV10": 0.4, "RPBE": 0.38, "PBEsol": 0.42}, {"member": "bare CoSi₂(111), ending in a Si–Co–Si trilayer", "r²SCAN+rVV10": -0.61, "RPBE": -0.42}, {"member": "bare GaAs(110)", "note": "Its flat form's atoms differ in height by 1.2 Å, so that form isn't a level layer. Its heaped form reaches 1.4 Å deeper than the flat one, into the surface or a hollow of it, and so isn't a mound on top. Its own record lists doubts.", "r²SCAN+rVV10": 0.47, "PBEsol": 0.37, "rev-vdW-DF2": 0.42}, {"member": "bare GaN(10-10)", "note": "Its own record lists doubts.", "r²SCAN+rVV10": 0.43, "PBEsol": 0.52, "rev-vdW-DF2": 0.38}, {"member": "bare Ge(100), with buckled dimers (p(2×2))", "note": "Its own record lists doubts.", "r²SCAN+rVV10": 0.58, "PBEsol": 0.55, "rev-vdW-DF2": 0.54}, {"member": "bare InP(110)", "note": "Its flat form's atoms differ in height by 1.1 Å, so that form isn't a level layer. Its own record lists doubts.", "r²SCAN+rVV10": 0.29, "PBEsol": 0.3, "rev-vdW-DF2": 0.31}, {"member": "bare MgO(100)", "r²SCAN+rVV10": 0.83, "PBEsol": 0.92, "rev-vdW-DF2": 0.8}, {"member": "bare NiAl(110)", "r²SCAN+rVV10": 0.24, "RPBE": 0.24}, {"member": "bare NiSi(010), in the setting Pnma, whose b is the shortest axis", "note": "The surface reacts, and a lower structure may well have been missed.", "r²SCAN+rVV10": -0.14, "RPBE": -0.11}, {"member": "bare RuAl(110)", "note": "Its own record lists doubts.", "PBEsol": 0.01, "r²SCAN+rVV10": 0.04, "RPBE": 0.03}, {"member": "bare RuO₂(110)", "note": "A reacted structure lies 2.8 eV lower in PBEsol. Its own record lists doubts.", "PBEsol": 0.24, "r²SCAN+rVV10": -0.04, "RPBE": 0.0}, {"member": "bare Si(100), with buckled dimers (p(2×2))", "note": "In rev-vdW-DF2 its lone adatom is another, from a wider search. In PBEsol and rev-vdW-DF2 a structure is from another search. Its own record lists doubts.", "r²SCAN+rVV10": 0.63, "PBEsol": 0.47, "rev-vdW-DF2": 0.5}, {"member": "bare TaC(100)", "r²SCAN+rVV10": 0.27, "RPBE": 0.28, "PBEsol": 0.28}, {"member": "bare TiC(100)", "r²SCAN+rVV10": 0.49, "RPBE": 0.41, "PBEsol": 0.51}, {"member": "bare TiN(100)", "r²SCAN+rVV10": 0.45, "RPBE": 0.45, "PBEsol": 0.49}, {"member": "bare TiN(111), ending in Ti", "note": "Its own record lists doubts.", "PBEsol": 0.44, "r²SCAN+rVV10": 0.42, "RPBE": 0.39}, {"member": "bare WC(0001), ending in W", "note": "In PBEsol and RPBE a structure is from another search.", "r²SCAN+rVV10": 0.82, "RPBE": 0.78, "PBEsol": 0.87}, {"member": "bare ZrN(100)", "r²SCAN+rVV10": 0.18, "RPBE": 0.24, "PBEsol": 0.28}, {"member": "bare cubic TaN(100), distorted", "note": "Its own record lists doubts.", "PBEsol": 0.25, "r²SCAN+rVV10": 0.15, "RPBE": 0.17}, {"member": "bare monoclinic HfO₂(-111)", "note": "Its own record lists doubts.", "r²SCAN+rVV10": 0.32, "PBEsol": 0.35, "rev-vdW-DF2": 0.3}, {"member": "bare rutile TiO₂(110)", "note": "The cluster that the energies use lies wholly beneath the slab's top layer, so they say nothing of how the metal binds to this surface or wets it. Its own record lists doubts.", "r²SCAN+rVV10": -0.27, "PBEsol": -0.44, "rev-vdW-DF2": -0.37}, {"member": "bare tetragonal W₂N(001), of the β-Mo₂N type", "note": "Its own record lists doubts.", "PBEsol": 0.03, "r²SCAN+rVV10": 0.08, "RPBE": 0.04}, {"member": "bare α-Al₂O₃(0001)", "note": "Its flat form's atoms differ in height by 1.9 Å, so that form isn't a level layer.", "r²SCAN+rVV10": 0.2, "PBEsol": 0.3, "rev-vdW-DF2": 0.19}, {"member": "bare β-Mo₂N(001)", "note": "Its own record lists doubts.", "PBEsol": 0.15, "r²SCAN+rVV10": 0.21, "RPBE": 0.18}, {"member": "bare β-Si₃N₄(0001)", "note": "Its own record lists doubts.", "r²SCAN+rVV10": -0.46, "PBEsol": -0.2, "rev-vdW-DF2": -0.09}, {"member": "bare θ-TaN(0001), ending in Ta", "note": "Its own record lists doubts.", "PBEsol": 0.4, "r²SCAN+rVV10": 0.31, "RPBE": 0.33}, {"member": "graphene", "r²SCAN+rVV10": 0.51, "PBEsol": 0.33, "rev-vdW-DF2": 0.3}, {"member": "hydroxylated monoclinic HfO₂(-111), with 2.3 terminal OH and 2.3 bridging OH per nm²", "note": "A reacted structure lies 1.7 eV lower in r²SCAN+rVV10. Its own record lists doubts.", "r²SCAN+rVV10": 0.15, "PBEsol": 0.26, "rev-vdW-DF2": 0.17}, {"member": "hydroxylated α-Al₂O₃(0001), with 15.3 bridging OH per nm²", "note": "A reacted structure lies 2.0 eV lower in r²SCAN+rVV10. In PBEsol its lone adatom is another, from a wider search. Its own record lists doubts.", "r²SCAN+rVV10": 0.87, "PBEsol": 0.85, "rev-vdW-DF2": 0.74}, {"member": "monolayer 1T-HfS₂", "note": "Its flat form's atoms differ in height by 1.1 Å, so that form isn't a level layer. Its own record lists doubts.", "r²SCAN+rVV10": 0.03, "PBEsol": -0.03, "rev-vdW-DF2": -0.09}, {"member": "monolayer 1T-PtSe₂", "note": "Its flat form's atoms differ in height by 1.2 Å, so that form isn't a level layer. A reacted structure lies 3.4 eV lower in r²SCAN+rVV10. Its own record lists doubts.", "r²SCAN+rVV10": 0.33, "PBEsol": 0.25, "rev-vdW-DF2": 0.18}, {"member": "monolayer 1T-SnS₂", "note": "Its flat form's atoms differ in height by 1.3 Å, so that form isn't a level layer. A reacted structure lies 5.2 eV lower in r²SCAN+rVV10. Its own record lists doubts.", "r²SCAN+rVV10": 0.34, "PBEsol": 0.13}, {"member": "monolayer MoSe₂", "note": "Its own record lists doubts.", "r²SCAN+rVV10": 0.47, "PBEsol": 0.41, "rev-vdW-DF2": 0.37}, {"member": "monolayer MoS₂", "note": "Its own record lists doubts.", "r²SCAN+rVV10": 0.41, "PBEsol": 0.4, "rev-vdW-DF2": 0.31}, {"member": "monolayer MoTe₂", "note": "Its own record lists doubts.", "r²SCAN+rVV10": 0.45, "PBEsol": 0.43, "rev-vdW-DF2": 0.42}, {"member": "monolayer WSe₂", "note": "Its own record lists doubts.", "r²SCAN+rVV10": 0.72, "PBEsol": 0.59, "rev-vdW-DF2": 0.55}, {"member": "monolayer WS₂", "note": "Its own record lists doubts.", "r²SCAN+rVV10": 0.68, "PBEsol": 0.56, "rev-vdW-DF2": 0.51}, {"member": "monolayer h-BN", "r²SCAN+rVV10": 1.23, "PBEsol": 1.21, "rev-vdW-DF2": 1.08}, {"member": "α-cristobalite SiO₂(101) with 2.4 OSiMe₃ and 2.4 OH per nm²", "note": "In r²SCAN+rVV10 the lone adatom has sunk into the surface, while 2 of the 3 atoms of the cluster that the energies use lie over 1.5 Å higher. So its bindings against lone adatoms include the cost of bringing those up, and don't say how atoms bind when they meet on top of the surface. Its flat form's atoms differ in height by 1.6 Å, so that form isn't a level layer. Its heaped form reaches 2.5 Å deeper than the flat one, into the surface or a hollow of it, and so isn't a mound on top. A reacted structure lies 2.3 eV lower in r²SCAN+rVV10. Its own record lists doubts.", "r²SCAN+rVV10": 0.8, "PBEsol": 0.85, "rev-vdW-DF2": 0.68}, {"member": "α-cristobalite SiO₂(101) with 4.9 F per nm²", "note": "A reacted structure lies 1.7 eV lower in r²SCAN+rVV10. Its own record lists doubts.", "r²SCAN+rVV10": 1.27, "PBEsol": 1.37, "rev-vdW-DF2": 1.14}, {"member": "α-cristobalite SiO₂(101) with 4.9 single silanols per nm²", "note": "A reacted structure lies 2.1 eV lower in r²SCAN+rVV10. Its own record lists doubts.", "r²SCAN+rVV10": 1.04, "PBEsol": 1.02, "rev-vdW-DF2": 0.89}, {"member": "β-Si₃N₄(10-10) with 4.5 NH₂ and 4.5 NH per nm²", "note": "Its flat form's atoms differ in height by 0.9 Å, so that form isn't a level layer. Its heaped form reaches 1.4 Å deeper than the flat one, into the surface or a hollow of it, and so isn't a mound on top. Its own record lists doubts.", "r²SCAN+rVV10": 0.97, "PBEsol": 0.98, "rev-vdW-DF2": 0.85}, {"member": "θ-TaN(0001), with a full layer of NH in the places of the next N", "note": "A reacted structure lies 1.9 eV lower in PBEsol. Its own record lists doubts.", "PBEsol": -0.47, "r²SCAN+rVV10": -0.61, "RPBE": -0.36}], "agreement": {"margin": 0.04, "PBEsol against r²SCAN+rVV10": {"on_each_member's_sign": {"agree": 59, "disagree": 0, "too_close_to_tell": 5}, "on_each_pair's_order": {"agree": 1704, "disagree": 55, "too_close_to_tell": 257}, "mean_difference": -0.0075, "mean_absolute_difference_as_percent_of_the_mean_size": 16.9, "mean_absolute_difference_in_changes_between_members_as_percent_of_their_mean_size": 26.2}, "RPBE against r²SCAN+rVV10": {"on_each_member's_sign": {"agree": 34, "disagree": 0, "too_close_to_tell": 3}, "on_each_pair's_order": {"agree": 553, "disagree": 10, "too_close_to_tell": 103}, "mean_difference": 0.0127, "mean_absolute_difference_as_percent_of_the_mean_size": 16.0, "mean_absolute_difference_in_changes_between_members_as_percent_of_their_mean_size": 23.7}, "rev-vdW-DF2 against r²SCAN+rVV10": {"on_each_member's_sign": {"agree": 28, "disagree": 0, "too_close_to_tell": 2}, "on_each_pair's_order": {"agree": 392, "disagree": 3, "too_close_to_tell": 40}, "mean_difference": -0.0753, "mean_absolute_difference_as_percent_of_the_mean_size": 18.6, "mean_absolute_difference_in_changes_between_members_as_percent_of_their_mean_size": 22.4}}}, {"quantity": "energy per atom over the bulk metal, in eV", "methods_and_checks": ["Slab DFT in our DFT code, on the lowest flat and heaped clusters that a search with learned potentials and DFT found. Each semilocal method relaxed those, and any hybrid's or VASP's values are single points. A positive binding is a gain. One that breaks or much stretches a bond of the slab counts as reacted, and is used only where no other was found, or where most clusters react. A cluster is heaped if an atom sits on top of others, or stands over 1.2 Å above one and clearly further from the slab, so an upright one counts. Any other is called flat, and can be tilted, puckered or even three-dimensional. Either may be a saddle. This method missed our own marks against measurements. In r²SCAN+rVV10, dimers' binding on metals had a median error of 47% (0.09 eV; always guessing the measured median gives 34%), too strong in 6 of 14, with the right sign in 10 of 11 changes over 0.1 eV. Lone atoms' binding, nearly all on metals, had a median error of 26% (0.53 eV; always guessing the measured median gives 15%), too strong in 21 of 26, with the right sign in 48 of 62 changes over 0.1 eV. Whether the flat cluster of six is the lower gave the observed wetting in 50 of 59 pairs, and wrongly said 'wets' in 9 and 'does not wet' in 0, while guessing that metals alone are wetted gets 50. No nitride, silica or passivated face was among these. The search can miss a form's lowest cluster, and the slab, its mesh or a sheet's cell can be too small. A search of twice the effort from another seed, on 25 random pairs whose surface mostly stays intact, ended over 0.1 eV lower for 8 of 129 structures and as much higher for 1 (by at most 1.2 eV, or 11% of that one's binding against free atoms). It found 6 forms that the first hadn't, and missed 3. With a denser mesh (and a metal one layer thicker) or a wider sheet, the binding per atom of 12 clusters of four against free atoms moved by at most 0.09 eV (2%). Heaped less flat moved by at most 0.11 eV (10% of its mean size), but for one case whose new search missed the lowest heap, by 2.0 eV."], "members": [{"member": "4H-SiC(0001), with one H on each top Si atom", "note": "Its flat form's atoms differ in height by 1.0 Å, so that form isn't a level layer. In PBEsol its lone adatom is another, from a wider search. Its own record lists doubts.", "r²SCAN+rVV10": 2.25, "PBEsol": 2.24, "rev-vdW-DF2": 1.97}, {"member": "Ag(111)", "r²SCAN+rVV10": 0.59, "RPBE": 0.65, "PBEsol": 0.51}, {"member": "Al(111)", "r²SCAN+rVV10": 0.51, "RPBE": 0.4, "PBEsol": 0.49}, {"member": "Co(0001)", "RPBE": -0.28, "r²SCAN+rVV10": -0.36}, {"member": "Cu(100)", "r²SCAN+rVV10": -0.18, "RPBE": -0.02, "PBEsol": -0.16}, {"member": "Cu(111)", "r²SCAN+rVV10": 0.13, "RPBE": 0.25, "PBEsol": 0.16}, {"member": "Ir(111)", "r²SCAN+rVV10": -1.19, "RPBE": -0.96, "PBEsol": -1.07}, {"member": "Mo(110)", "r²SCAN+rVV10": -0.71, "RPBE": -0.6, "PBEsol": -0.65}, {"member": "Mo(110), with half a layer of O in threefold hollows (2×1)", "note": "The surface reacts, and a lower structure may well have been missed.", "r²SCAN+rVV10": -0.4, "RPBE": -0.29, "PBEsol": -0.27}, {"member": "Pt(111)", "note": "Its own record lists doubts.", "r²SCAN+rVV10": -1.45, "RPBE": -1.2, "PBEsol": -1.31}, {"member": "Rh(111)", "note": "Its own record lists doubts.", "PBEsol": -1.1, "r²SCAN+rVV10": -1.16, "RPBE": -0.96}, {"member": "Ru(0001)", "note": "Its own record lists doubts.", "r²SCAN+rVV10": -0.92, "RPBE": -0.74, "PBEsol": -0.86}, {"member": "Ru(0001), with a full layer of H in fcc hollows", "note": "Its own record lists doubts.", "r²SCAN+rVV10": 0.24, "RPBE": 0.37, "PBEsol": 0.21}, {"member": "Ru(0001), with a quarter layer of O in hcp hollows (2×2)", "note": "A reacted structure lies 2.4 eV lower in r²SCAN+rVV10. Its own record lists doubts.", "r²SCAN+rVV10": -0.47, "RPBE": -0.28, "PBEsol": -0.42}, {"member": "Si(100)-(2×1), with one H on each dimer atom", "note": "In rev-vdW-DF2 its lone adatom is another, from a wider search. In PBEsol a structure is from another search. The surface reacts, and a lower structure may well have been missed.", "r²SCAN+rVV10": 1.24, "PBEsol": 1.23, "rev-vdW-DF2": 1.06}, {"member": "Si(111), with one CH₃ on each top Si atom", "note": "A cluster on top may be only metastable, and bindings can't be compared between metals here. Its own record lists doubts.", "r²SCAN+rVV10": 2.25, "PBEsol": 2.27, "rev-vdW-DF2": 1.98}, {"member": "Si(111), with one H on each top Si atom", "note": "Its flat form's atoms differ in height by 0.9 Å, so that form isn't a level layer. A reacted structure lies 2.3 eV lower in r²SCAN+rVV10. Its own record lists doubts.", "r²SCAN+rVV10": 2.17, "PBEsol": 1.92, "rev-vdW-DF2": 1.87}, {"member": "Ta(110)", "r²SCAN+rVV10": -0.47, "RPBE": -0.37, "PBEsol": -0.35}, {"member": "Ti(0001)", "note": "Its own record lists doubts.", "PBEsol": -0.32, "r²SCAN+rVV10": -0.19, "RPBE": -0.28}, {"member": "TiN(111), with a full layer of F in the places of the next N", "note": "A reacted structure lies 3.4 eV lower in r²SCAN+rVV10. Its own record lists doubts.", "r²SCAN+rVV10": 2.17, "RPBE": 1.86, "PBEsol": 2.2}, {"member": "TiN(111), with a full layer of NH in the places of the next N", "note": "A reacted structure lies 1.9 eV lower in r²SCAN+rVV10. Its own record lists doubts.", "r²SCAN+rVV10": 0.45, "RPBE": 0.52, "PBEsol": 0.27}, {"member": "TiN(111), with a full layer of O in the places of the next N", "r²SCAN+rVV10": 0.26, "RPBE": 0.3, "PBEsol": 0.21}, {"member": "W(110)", "r²SCAN+rVV10": -0.8, "RPBE": -0.65, "PBEsol": -0.69}, {"member": "W(110), with half a layer of O in threefold hollows (2×1)", "note": "The surface reacts, and a lower structure may well have been missed.", "r²SCAN+rVV10": -0.37, "RPBE": -0.37, "PBEsol": -0.23}, {"member": "a free monolayer of MoS₂, with one top S in 16 missing", "note": "Its flat form's atoms differ in height by 1.4 Å, so that form isn't a level layer. Its own record lists doubts.", "r²SCAN+rVV10": 0.76, "PBEsol": 0.68, "rev-vdW-DF2": 0.56}, {"member": "bare C54-TiSi₂(001)", "note": "Its own record lists doubts.", "r²SCAN+rVV10": -0.03, "RPBE": 0.03, "PBEsol": 0.0}, {"member": "bare CoSi₂(111), ending in a Si–Co–Si trilayer", "r²SCAN+rVV10": -0.42, "RPBE": -0.23}, {"member": "bare GaAs(110)", "note": "Its flat form's atoms differ in height by 1.2 Å, so that form isn't a level layer. Its heaped form reaches 1.4 Å deeper than the flat one, into the surface or a hollow of it, and so isn't a mound on top. Its own record lists doubts.", "r²SCAN+rVV10": 0.96, "PBEsol": 0.92, "rev-vdW-DF2": 0.76}, {"member": "bare GaN(10-10)", "note": "Its own record lists doubts.", "r²SCAN+rVV10": 0.22, "PBEsol": 0.33, "rev-vdW-DF2": 0.07}, {"member": "bare Ge(100), with buckled dimers (p(2×2))", "note": "Its own record lists doubts.", "r²SCAN+rVV10": 0.15, "PBEsol": 0.26, "rev-vdW-DF2": 0.18}, {"member": "bare InP(110)", "note": "Its flat form's atoms differ in height by 1.1 Å, so that form isn't a level layer. Its own record lists doubts.", "r²SCAN+rVV10": 0.86, "PBEsol": 0.82, "rev-vdW-DF2": 0.59}, {"member": "bare MgO(100)", "r²SCAN+rVV10": 1.44, "PBEsol": 1.49, "rev-vdW-DF2": 1.31}, {"member": "bare NiAl(110)", "r²SCAN+rVV10": 0.03, "RPBE": 0.13}, {"member": "bare NiSi(010), in the setting Pnma, whose b is the shortest axis", "note": "The surface reacts, and a lower structure may well have been missed.", "r²SCAN+rVV10": -0.63, "RPBE": -0.53}, {"member": "bare RuAl(110)", "note": "Its own record lists doubts.", "PBEsol": -0.79, "r²SCAN+rVV10": -0.84, "RPBE": -0.64}, {"member": "bare RuO₂(110)", "note": "A reacted structure lies 2.8 eV lower in PBEsol. Its own record lists doubts.", "PBEsol": -0.98, "r²SCAN+rVV10": -1.17, "RPBE": -0.76}, {"member": "bare Si(100), with buckled dimers (p(2×2))", "note": "In rev-vdW-DF2 its lone adatom is another, from a wider search. In PBEsol and rev-vdW-DF2 a structure is from another search. Its own record lists doubts.", "r²SCAN+rVV10": -0.17, "PBEsol": -0.03, "rev-vdW-DF2": -0.14}, {"member": "bare TaC(100)", "r²SCAN+rVV10": 0.12, "RPBE": 0.23, "PBEsol": 0.15}, {"member": "bare TiC(100)", "r²SCAN+rVV10": 0.37, "RPBE": 0.48, "PBEsol": 0.39}, {"member": "bare TiN(100)", "r²SCAN+rVV10": 0.44, "RPBE": 0.61, "PBEsol": 0.51}, {"member": "bare TiN(111), ending in Ti", "note": "Its own record lists doubts.", "PBEsol": -0.49, "r²SCAN+rVV10": -0.5, "RPBE": -0.46}, {"member": "bare WC(0001), ending in W", "note": "In PBEsol and RPBE a structure is from another search.", "r²SCAN+rVV10": -0.54, "RPBE": -0.4, "PBEsol": -0.49}, {"member": "bare ZrN(100)", "r²SCAN+rVV10": 0.0, "RPBE": 0.23, "PBEsol": 0.16}, {"member": "bare cubic TaN(100), distorted", "note": "Its own record lists doubts.", "PBEsol": 0.2, "r²SCAN+rVV10": 0.21, "RPBE": 0.36}, {"member": "bare monoclinic HfO₂(-111)", "note": "Its own record lists doubts.", "r²SCAN+rVV10": 1.0, "PBEsol": 1.07, "rev-vdW-DF2": 0.9}, {"member": "bare rutile TiO₂(110)", "note": "The cluster that the energies use lies wholly beneath the slab's top layer, so they say nothing of how the metal binds to this surface or wets it. Its own record lists doubts.", "r²SCAN+rVV10": -1.03, "PBEsol": -0.95, "rev-vdW-DF2": -0.94}, {"member": "bare tetragonal W₂N(001), of the β-Mo₂N type", "note": "Its own record lists doubts.", "PBEsol": -0.72, "r²SCAN+rVV10": -0.84, "RPBE": -0.51}, {"member": "bare α-Al₂O₃(0001)", "note": "Its flat form's atoms differ in height by 1.9 Å, so that form isn't a level layer.", "r²SCAN+rVV10": 0.65, "PBEsol": 0.77, "rev-vdW-DF2": 0.53}, {"member": "bare β-Mo₂N(001)", "note": "Its own record lists doubts.", "PBEsol": -0.5, "r²SCAN+rVV10": -0.54, "RPBE": -0.25}, {"member": "bare β-Si₃N₄(0001)", "note": "Its own record lists doubts.", "r²SCAN+rVV10": -0.99, "PBEsol": -0.86, "rev-vdW-DF2": -1.05}, {"member": "bare θ-TaN(0001), ending in Ta", "note": "Its own record lists doubts.", "PBEsol": -0.67, "r²SCAN+rVV10": -0.75, "RPBE": -0.63}, {"member": "graphene", "r²SCAN+rVV10": 2.22, "PBEsol": 2.22, "rev-vdW-DF2": 1.94}, {"member": "hydroxylated monoclinic HfO₂(-111), with 2.3 terminal OH and 2.3 bridging OH per nm²", "note": "A reacted structure lies 1.7 eV lower in r²SCAN+rVV10. Its own record lists doubts.", "r²SCAN+rVV10": 1.14, "PBEsol": 1.24, "rev-vdW-DF2": 1.04}, {"member": "hydroxylated α-Al₂O₃(0001), with 15.3 bridging OH per nm²", "note": "A reacted structure lies 2.0 eV lower in r²SCAN+rVV10. In PBEsol its lone adatom is another, from a wider search. Its own record lists doubts.", "r²SCAN+rVV10": 1.55, "PBEsol": 1.58, "rev-vdW-DF2": 1.38}, {"member": "monolayer 1T-HfS₂", "note": "Its flat form's atoms differ in height by 1.1 Å, so that form isn't a level layer. Its own record lists doubts.", "r²SCAN+rVV10": 1.32, "PBEsol": 0.99, "rev-vdW-DF2": 0.9}, {"member": "monolayer 1T-PtSe₂", "note": "Its flat form's atoms differ in height by 1.2 Å, so that form isn't a level layer. A reacted structure lies 3.4 eV lower in r²SCAN+rVV10. Its own record lists doubts.", "r²SCAN+rVV10": 1.39, "PBEsol": 1.31, "rev-vdW-DF2": 1.13}, {"member": "monolayer 1T-SnS₂", "note": "Its flat form's atoms differ in height by 1.3 Å, so that form isn't a level layer. A reacted structure lies 5.2 eV lower in r²SCAN+rVV10. Its own record lists doubts.", "r²SCAN+rVV10": 0.97, "PBEsol": 0.78}, {"member": "monolayer MoSe₂", "note": "Its own record lists doubts.", "r²SCAN+rVV10": 1.89, "PBEsol": 1.86, "rev-vdW-DF2": 1.61}, {"member": "monolayer MoS₂", "note": "Its own record lists doubts.", "r²SCAN+rVV10": 1.8, "PBEsol": 1.75, "rev-vdW-DF2": 1.52}, {"member": "monolayer MoTe₂", "note": "Its own record lists doubts.", "r²SCAN+rVV10": 1.85, "PBEsol": 1.81, "rev-vdW-DF2": 1.6}, {"member": "monolayer WSe₂", "note": "Its own record lists doubts.", "r²SCAN+rVV10": 2.01, "PBEsol": 1.97, "rev-vdW-DF2": 1.72}, {"member": "monolayer WS₂", "note": "Its own record lists doubts.", "r²SCAN+rVV10": 1.96, "PBEsol": 1.93, "rev-vdW-DF2": 1.66}, {"member": "monolayer h-BN", "r²SCAN+rVV10": 2.22, "PBEsol": 2.24, "rev-vdW-DF2": 1.95}, {"member": "α-cristobalite SiO₂(101) with 2.4 OSiMe₃ and 2.4 OH per nm²", "note": "Its flat form's atoms differ in height by 1.6 Å, so that form isn't a level layer. Its heaped form reaches 2.5 Å deeper than the flat one, into the surface or a hollow of it, and so isn't a mound on top. A reacted structure lies 2.3 eV lower in r²SCAN+rVV10. Its own record lists doubts.", "r²SCAN+rVV10": 2.12, "PBEsol": 2.2, "rev-vdW-DF2": 1.88}, {"member": "α-cristobalite SiO₂(101) with 4.9 F per nm²", "note": "A reacted structure lies 1.7 eV lower in r²SCAN+rVV10. Its own record lists doubts.", "r²SCAN+rVV10": 2.23, "PBEsol": 2.27, "rev-vdW-DF2": 1.96}, {"member": "α-cristobalite SiO₂(101) with 4.9 single silanols per nm²", "note": "A reacted structure lies 2.1 eV lower in r²SCAN+rVV10. Its own record lists doubts.", "r²SCAN+rVV10": 1.98, "PBEsol": 1.99, "rev-vdW-DF2": 1.76}, {"member": "β-Si₃N₄(10-10) with 4.5 NH₂ and 4.5 NH per nm²", "note": "Its flat form's atoms differ in height by 0.9 Å, so that form isn't a level layer. Its heaped form reaches 1.4 Å deeper than the flat one, into the surface or a hollow of it, and so isn't a mound on top. Its own record lists doubts.", "r²SCAN+rVV10": 1.48, "PBEsol": 1.55, "rev-vdW-DF2": 1.3}, {"member": "θ-TaN(0001), with a full layer of NH in the places of the next N", "note": "A reacted structure lies 1.9 eV lower in PBEsol. Its own record lists doubts.", "PBEsol": 0.5, "r²SCAN+rVV10": 0.35, "RPBE": 0.55}], "agreement": {"margin": 0.04, "PBEsol against r²SCAN+rVV10": {"on_each_member's_sign": {"agree": 61, "disagree": 0, "too_close_to_tell": 3}, "on_each_pair's_order": {"agree": 1923, "disagree": 15, "too_close_to_tell": 78}, "mean_difference": 0.0239, "mean_absolute_difference_as_percent_of_the_mean_size": 7.8, "mean_absolute_difference_in_changes_between_members_as_percent_of_their_mean_size": 8.1}, "RPBE against r²SCAN+rVV10": {"on_each_member's_sign": {"agree": 33, "disagree": 0, "too_close_to_tell": 4}, "on_each_pair's_order": {"agree": 603, "disagree": 13, "too_close_to_tell": 50}, "mean_difference": 0.125, "mean_absolute_difference_as_percent_of_the_mean_size": 27.1, "mean_absolute_difference_in_changes_between_members_as_percent_of_their_mean_size": 17.6}, "rev-vdW-DF2 against r²SCAN+rVV10": {"on_each_member's_sign": {"agree": 30, "disagree": 0}, "on_each_pair's_order": {"agree": 411, "disagree": 3, "too_close_to_tell": 21}, "mean_difference": -0.197, "mean_absolute_difference_as_percent_of_the_mean_size": 14.4, "mean_absolute_difference_in_changes_between_members_as_percent_of_their_mean_size": 12.3}}}]}